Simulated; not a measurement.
{"material": "P2/c InNbO₄(110) on R3m GeTe(11-20)", "family": "junctions of semiconductors and insulators", "design": {"substrate": "GeTe", "film": "InNbO4", "fit": 1}, "method": "One abrupt interface between two stoichiometric slabs in vacuum, at 0 K, with the film strained to the substrate. Indices are on the axes of each space group's standard setting. Each crystal was relaxed beforehand in r²SCAN+rVV10 in VASP. The learned potential PET-MAD ranked its faces and endings, and with D3 chose the arrangement, and but for magnetic metals and some other magnets set the film's thinning and inner displacements and each slab's far face, which DFT holds as they are. r²SCAN+rVV10 in our DFT code (PAW, 480 eV, dipole correction) relaxed up to 6 Å on each side of the interface, and the same atoms of each slab alone, for up to three pairs of endings. The values are those of the pair with the highest work of separation less the cost of its two cuts, which is the potential's less what the bare slabs gain in DFT. Band edges are those of the unstrained bulk crystals in HSE06, plus any spin–orbit shift, lined up by the atoms' potentials in each slab's middle, and followed to the interface along any field there. The spin–orbit shifts of GeTe are HSE06's own, on that build. They're how far the whole zone's edges move, against the mean potential, when the coupling is turned on. The spin–orbit shifts of InNbO₄ are from r²SCAN in VASP.", "check_against_measurements": {"summary": "The valence offsets were compared with published measurements on 103 pairs, whatever face was measured, and the conduction offsets on 40, many of them derived from measured gaps. They were 0.91 and 0.93 eV off (root mean square). Half of the valence offsets were within 0.38 eV, but 19 missed by over 1 eV, and the worst by 3.9 eV. Sorted afterwards, those with a face that is said to be made neutral by a partly filled plane, or with a warning of a field, did no better than predicting no change, and those with a gap of over 6 eV were about 1.2 eV off. The work and the dipole are unchecked. About a fifth of the library was added after this comparison: most of its magnets, ordered alloys and semimetals, every crystal of over 24 atoms, and those with Pr, Nd or a noble gas.", "properties": {"valence offset": {"bar": "missed, with a mean error in a change of 0.92 eV, against a bar of 0.35 and 1.76 for predicting no change", "least_change_taken_as_resolved": "0.95 eV"}, "conduction offset": {"bar": "missed, with a mean error in a change of 0.70 eV, against a bar of 0.35 and 1.42 for predicting no change", "least_change_taken_as_resolved": "0.95 eV"}}}, "known_limit": "Our DFT code often warns that a k-mesh, which is shifted off Γ, lacks the crystal's symmetry. For 107 bulk crystals with that warning, the HSE06 gaps were within 0.1 eV of VASP's. Its effect on the slabs is untested.", "warnings": ["Nothing tests how far the two crystals would react in time, or whether this interface could be grown. Other faces, endings or oxygen contents can give very different values."], "caution": "Some of these results are doubtful; see the notes after them.", "substrate": {"formula": "GeTe", "space_group": "R3m", "lattice_lengths_A": [4.177, 4.177, 10.751], "face": "(11-20)", "cells_in_the_ending": 1, "outer_planes_before_relaxing": "GeTe, GeTe at 2.1 Å", "on_the_relaxed_bare_face": "each element's outermost atom lies at a depth of 0.0 Å for Te and 0.2 Å for Ge", "hse06_gap_eV": 0.6, "r2scan_rvv10_gap_without_spin_orbit_coupling_eV": 0.55, "spin_orbit_coupling_included": true, "bare_ionisation_energy_eV": 4.65, "bare_electron_affinity_eV": 4.05}, "film": {"formula": "InNbO4", "space_group": "P2/c", "lattice_lengths_A": [4.849, 5.783, 5.146], "face": "(110)", "cells_in_the_ending": 1, "outer_planes_before_relaxing": "InNbO₂, O₂ at 0.8 Å, O₂ at 2.0 Å, InNbO₂ at 2.7 Å", "on_the_relaxed_bare_face": "each element's outermost atom lies at a depth of 0.0 Å for O, 0.6 Å for In and 0.7 Å for Nb", "note": "The lattice lengths are the unstrained crystal's, and the bare levels the strained film's.", "hse06_gap_eV": 4.83, "r2scan_rvv10_gap_without_spin_orbit_coupling_eV": 3.82, "spin_orbit_coupling_included": true, "bare_ionisation_energy_eV": 8.02, "bare_electron_affinity_eV": 3.19}, "fit": "2 cells of InNbO₄(110) on 3 of GeTe(11-20), with [1-10] along [1-102], in 77.8 Å² and 186 atoms; the film is strained by +1.1% and −0.9% in the plane and +0.2% along its normal", "values": {"valence_offset_eV": -3.43, "conduction_offset_eV": 0.79, "work_of_separation_J_per_m2": 0.78, "shortest_distance_across_A": 1.85, "interface_dipole_eV": -0.07, "alignment": "straddling (type I), with the lower conduction edge in GeTe and the higher valence edge in GeTe"}, "standard_errors": {}, "definitions": {"valence_offset_eV": "The film's valence edge less the substrate's.", "conduction_offset_eV": "The film's conduction edge less the substrate's.", "work_of_separation_J_per_m2": "The energy to part the interface into two relaxed slabs, with the film still strained.", "shortest_distance_across_A": "The shortest distance between an atom of the substrate and one of the film.", "interface_dipole_eV": "How far joining raises the film's levels against the substrate's, from where a common vacuum level puts them."}, "search": ["the learned potential PET-MAD, with D3's dispersion, relaxed 32 placings, and has a work of separation of 0.79 J/m² for this one", "GeTe ends, before relaxing and in one cell of its face, in GeTe, GeTe at 2.1 Å", "InNbO₄ ends, before relaxing and in one cell of its face, in InNbO₂, O₂ at 0.8 Å, O₂ at 2.0 Å, InNbO₂ at 2.7 Å"], "other_endings": [], "bonding": "shortest distance across 1.85 Å (O–Ge, the film's atom first); contacts within 1.17 times their covalent radii and 0.7 Å of both atoms' shortest: O–Ge 2.6 per nm² at 1.85–1.87 Å, In–Te 1.3 per nm² at 2.75 Å, In–Ge 1.3 per nm² at 2.76 Å, Nb–Te 1.3 per nm² at 3.43 Å", "structure": {"cell_A": [[4.6, 6.002, 0.0], [-8.358, 6.002, 0.0], [0.0, 0.0, 56.0]], "symbols": "Ge Te Ge Te Ge Te Ge Te Ge Te Ge Te Ge Te Ge Te Ge Te Ge Te Ge Te Ge Te Ge Te Ge Te Ge Te Ge Te Ge Te Ge Te Ge Te Ge Te Ge Te Ge Te Ge Te Ge Te Ge Te Ge Te Ge Te Ge Te Ge Te Ge Te Ge Te Ge Te Ge Te O O Nb In O O O O In Nb O O O O Nb In O O O O In Nb O O O O Nb In O O O O In Nb O O O O Nb In O O O O In Nb O O O O Nb In O O O O In Nb O O O O Nb In O O O O In Nb O O O O Nb In O O O O In Nb O O O O Nb In O O O O In Nb O O O O Nb In O O O O In Nb O O O O Nb In O O O O In Nb O O", "substrate_atoms": 66, "positions_from_the_learned_potential_A": [[-4.34, 6.07, 7.6], [0.07, 8.76, 7.33], [-1.96, 8.94, 9.21], [-6.56, 5.78, 9.4], [-4.13, 6.08, 11.68], [0.1, 8.8, 11.6], [-1.76, 8.99, 13.66], [-6.51, 5.79, 13.66], [-4.06, 5.99, 15.75], [0.11, 8.8, 15.75], [-1.76, 8.99, 17.84], [-6.51, 5.79, 17.84], [-4.06, 5.99, 19.93], [0.11, 8.8, 19.93], [-1.76, 8.99, 22.01], [-6.51, 5.79, 22.01], [-4.05, 6.08, 24.1], [0.14, 8.8, 24.03], [-1.69, 9.07, 26.17], [-6.5, 5.92, 26.23], [-3.74, 5.53, 29.27], [0.1, 8.97, 28.16], [4.3, 6.07, 7.6], [-4.25, 8.76, 7.33], [2.08, 2.94, 9.21], [2.08, 5.78, 9.4], [-0.09, 0.08, 11.68], [-4.22, 8.8, 11.6], [2.28, 2.99, 13.66], [2.13, 5.79, 13.66], [4.58, 5.99, 15.75], [-4.21, 8.8, 15.75], [2.28, 2.99, 17.84], [2.13, 5.79, 17.84], [4.58, 5.99, 19.93], [-4.21, 8.8, 19.93], [2.28, 2.99, 22.01], [2.13, 5.79, 22.01], [-0.03, 0.06, 24.15], [-4.21, 8.82, 24.06], [2.03, 2.95, 26.29], [2.0, 5.89, 26.28], [-3.82, 11.71, 28.25], [-4.05, 8.95, 28.07], [-0.02, 6.07, 7.6], [-0.21, 2.76, 7.33], [-2.24, 2.94, 9.21], [-2.24, 5.78, 9.4], [0.19, 6.08, 11.68], [-0.18, 2.79, 11.6], [-2.04, 2.99, 13.66], [-2.19, 5.79, 13.66], [0.26, 5.99, 15.75], [-0.17, 2.79, 15.75], [-2.04, 2.99, 17.84], [-2.19, 5.79, 17.84], [0.26, 5.99, 19.93], [-0.17, 2.79, 19.93], [-2.04, 2.99, 22.01], [-2.19, 5.79, 22.01], [0.1, 5.98, 24.19], [-0.11, 2.84, 24.04], [-2.26, 3.04, 26.36], [-2.12, 5.94, 26.29], [0.01, 5.57, 28.07], [-0.16, 2.89, 28.17], [0.03, 1.34, 48.61], [1.76, 4.42, 48.67], [0.69, 3.02, 47.96], [3.24, 5.85, 48.05], [-5.09, 6.74, 47.56], [-3.98, 10.25, 47.43], [1.55, 2.72, 46.33], [2.62, 6.72, 46.25], [-5.83, 6.94, 45.62], [-3.46, 9.93, 45.71], [-3.92, 8.12, 45.44], [-7.71, 6.0, 45.42], [3.33, 4.59, 44.64], [-0.5, 2.5, 44.56], [-0.89, 0.66, 44.34], [1.42, 3.74, 44.34], [-2.35, 9.82, 43.83], [-6.12, 7.88, 43.67], [-0.19, 0.32, 42.63], [0.67, 4.34, 42.48], [-3.13, 10.45, 41.97], [-5.41, 7.48, 41.97], [-5.84, 5.66, 41.75], [-5.05, 9.56, 41.71], [1.42, 2.15, 40.88], [2.21, 6.05, 40.84], [1.78, 4.23, 40.62], [-0.5, 1.26, 40.62], [-4.31, 7.37, 40.11], [-3.44, 11.39, 39.96], [2.47, 3.87, 38.91], [-1.27, 1.89, 38.75], [-5.07, 8.0, 38.24], [-2.75, 11.04, 38.24], [-3.18, 9.21, 38.03], [-6.99, 7.11, 37.98], [4.08, 5.7, 37.16], [0.27, 3.6, 37.11], [-0.16, 1.78, 36.9], [2.16, 4.81, 36.9], [-6.25, 4.92, 36.39], [-5.38, 8.95, 36.23], [0.57, 1.37, 35.21], [1.39, 5.45, 35.01], [-7.0, 5.48, 34.55], [-4.67, 8.6, 34.54], [-5.11, 6.78, 34.19], [-4.32, 10.66, 34.26], [2.17, 3.26, 33.42], [-1.67, 1.2, 33.37], [2.52, 5.36, 33.14], [0.28, 2.38, 33.35], [-3.56, 8.5, 32.52], [-7.41, 6.46, 32.63], [3.14, 5.0, 31.45], [-0.32, 3.05, 31.49], [-4.44, 9.22, 30.79], [-6.39, 6.28, 31.1], [-7.29, 5.35, 29.78], [-6.13, 7.97, 30.55], [-4.14, 4.34, 48.61], [-2.41, 7.43, 48.67], [-3.49, 6.02, 47.96], [-0.94, 8.85, 48.05], [-0.91, 3.74, 47.56], [0.2, 7.25, 47.43], [-2.63, 5.72, 46.33], [-1.55, 9.72, 46.25], [-1.65, 3.94, 45.62], [0.72, 6.93, 45.71], [0.26, 5.12, 45.44], [-3.53, 3.0, 45.42], [-0.84, 7.59, 44.64], [-4.68, 5.5, 44.56], [-5.06, 3.67, 44.34], [-2.76, 6.74, 44.34], [1.83, 6.82, 43.83], [-1.94, 4.88, 43.67], [-4.37, 3.32, 42.63], [-3.51, 7.34, 42.48], [1.05, 7.45, 41.97], [-1.24, 4.48, 41.97], [-1.66, 2.66, 41.75], [-0.87, 6.56, 41.71], [-2.76, 5.15, 40.88], [-1.97, 9.05, 40.84], [-2.4, 7.23, 40.62], [-4.68, 4.26, 40.62], [-0.13, 4.37, 40.11], [0.74, 8.39, 39.96], [-1.71, 6.87, 38.91], [-5.45, 4.89, 38.75], [-0.89, 5.0, 38.24], [1.43, 8.03, 38.24], [1.0, 6.21, 38.03], [-2.81, 4.11, 37.98], [-0.1, 8.7, 37.16], [-3.91, 6.6, 37.11], [-4.34, 4.78, 36.9], [-2.02, 7.82, 36.9], [-2.07, 1.92, 36.39], [-1.2, 5.95, 36.23], [-3.68, 4.4, 35.17], [-2.79, 8.44, 34.98], [-2.85, 2.53, 34.56], [-0.51, 5.62, 34.52], [-0.94, 3.8, 34.35], [-0.17, 7.7, 34.23], [-2.04, 6.25, 33.39], [-1.29, 10.19, 33.22], [-1.65, 8.3, 33.04], [-3.92, 5.32, 33.22], [0.63, 5.57, 32.61], [-3.09, 3.49, 32.58], [-0.98, 7.9, 31.4], [-4.6, 5.63, 31.17], [0.23, 6.31, 30.65], [-2.07, 3.13, 31.05], [1.94, 7.54, 30.39], [-2.26, 4.76, 30.04]], "relaxed_positions_A": [[-4.34, 6.07, 7.6], [0.07, 8.76, 7.33], [-1.96, 8.94, 9.21], [-6.56, 5.78, 9.4], [-4.13, 6.08, 11.68], [0.1, 8.8, 11.6], [-1.76, 8.99, 13.66], [-6.51, 5.79, 13.66], [-4.06, 5.99, 15.75], [0.11, 8.8, 15.75], [-1.76, 8.99, 17.84], [-6.51, 5.79, 17.84], [-4.06, 5.99, 19.93], [0.11, 8.8, 19.93], [-1.76, 8.99, 22.01], [-6.51, 5.79, 22.01], [-4.11, 6.04, 24.0], [0.17, 8.77, 23.99], [-1.69, 9.0, 26.08], [-6.49, 5.8, 26.17], [-3.8, 5.36, 28.75], [0.04, 8.78, 28.09], [4.3, 6.07, 7.6], [-4.25, 8.76, 7.33], [2.08, 2.94, 9.21], [2.08, 5.78, 9.4], [-0.09, 0.08, 11.68], [-4.22, 8.8, 11.6], [2.28, 2.99, 13.66], [2.13, 5.79, 13.66], [4.58, 5.99, 15.75], [-4.21, 8.8, 15.75], [2.28, 2.99, 17.84], [2.13, 5.79, 17.84], [4.58, 5.99, 19.93], [-4.21, 8.8, 19.93], [2.28, 2.99, 22.01], [2.13, 5.79, 22.01], [-0.02, 0.01, 24.11], [-4.24, 8.78, 24.08], [2.11, 2.82, 26.32], [1.98, 5.73, 26.26], [-3.76, 11.55, 28.23], [-3.97, 8.74, 28.12], [-0.02, 6.07, 7.6], [-0.21, 2.76, 7.33], [-2.24, 2.94, 9.21], [-2.24, 5.78, 9.4], [0.19, 6.08, 11.68], [-0.18, 2.79, 11.6], [-2.04, 2.99, 13.66], [-2.19, 5.79, 13.66], [0.26, 5.99, 15.75], [-0.17, 2.79, 15.75], [-2.04, 2.99, 17.84], [-2.19, 5.79, 17.84], [0.26, 5.99, 19.93], [-0.17, 2.79, 19.93], [-2.04, 2.99, 22.01], [-2.19, 5.79, 22.01], [0.2, 5.92, 24.09], [-0.14, 2.78, 24.06], [-2.25, 2.82, 26.32], [-2.15, 5.73, 26.37], [0.0, 5.33, 28.06], [-0.22, 2.67, 28.18], [0.02, 1.41, 48.57], [1.75, 4.5, 48.63], [0.68, 3.1, 47.92], [3.23, 5.92, 48.01], [-5.11, 6.82, 47.52], [-3.99, 10.33, 47.39], [1.54, 2.79, 46.29], [2.61, 6.8, 46.21], [-5.85, 7.02, 45.58], [-3.48, 10.01, 45.67], [-3.94, 8.19, 45.4], [-7.72, 6.08, 45.38], [3.32, 4.67, 44.6], [-0.51, 2.57, 44.52], [-0.9, 0.74, 44.31], [1.41, 3.81, 44.3], [-2.37, 9.9, 43.79], [-6.13, 7.96, 43.63], [-0.21, 0.39, 42.59], [0.66, 4.42, 42.44], [-3.15, 10.53, 41.93], [-5.43, 7.56, 41.93], [-5.85, 5.74, 41.71], [-5.06, 9.64, 41.67], [1.4, 2.23, 40.84], [2.19, 6.13, 40.8], [1.77, 4.31, 40.58], [-0.51, 1.34, 40.58], [-4.32, 7.45, 40.07], [-3.45, 11.47, 39.92], [2.45, 3.95, 38.87], [-1.28, 1.97, 38.71], [-5.09, 8.08, 38.2], [-2.77, 11.11, 38.2], [-3.19, 9.29, 37.99], [-7.0, 7.19, 37.94], [4.06, 5.78, 37.12], [0.25, 3.68, 37.07], [-0.17, 1.86, 36.86], [2.15, 4.89, 36.86], [-6.26, 5.0, 36.35], [-5.39, 9.02, 36.2], [0.54, 1.47, 35.17], [1.39, 5.53, 34.98], [-7.02, 5.58, 34.49], [-4.68, 8.68, 34.49], [-5.13, 6.85, 34.25], [-4.35, 10.75, 34.25], [2.16, 3.33, 33.37], [-1.67, 1.28, 33.32], [2.52, 5.43, 33.09], [0.25, 2.46, 33.24], [-3.58, 8.57, 32.55], [-7.4, 6.55, 32.57], [3.17, 5.04, 31.42], [-0.43, 3.23, 31.44], [-4.48, 9.21, 30.78], [-6.39, 6.42, 31.0], [-7.2, 5.35, 29.69], [-6.28, 8.15, 30.49], [-4.16, 4.41, 48.57], [-2.43, 7.5, 48.63], [-3.5, 6.1, 47.92], [-0.95, 8.92, 48.01], [-0.93, 3.82, 47.52], [0.19, 7.33, 47.39], [-2.64, 5.8, 46.29], [-1.57, 9.8, 46.21], [-1.67, 4.02, 45.58], [0.7, 7.01, 45.67], [0.24, 5.19, 45.4], [-3.54, 3.08, 45.38], [-0.86, 7.67, 44.6], [-4.69, 5.58, 44.52], [-5.08, 3.74, 44.31], [-2.77, 6.82, 44.3], [1.81, 6.9, 43.79], [-1.95, 4.95, 43.63], [-4.39, 3.4, 42.59], [-3.52, 7.42, 42.44], [1.03, 7.53, 41.93], [-1.25, 4.56, 41.93], [-1.67, 2.74, 41.71], [-0.88, 6.64, 41.67], [-2.78, 5.23, 40.84], [-1.98, 9.13, 40.8], [-2.41, 7.31, 40.58], [-4.69, 4.34, 40.58], [-0.14, 4.45, 40.07], [0.73, 8.47, 39.92], [-1.72, 6.95, 38.87], [-5.46, 4.97, 38.71], [-0.91, 5.08, 38.2], [1.41, 8.11, 38.2], [0.99, 6.29, 37.99], [-2.82, 4.19, 37.94], [-0.12, 8.78, 37.12], [-3.92, 6.68, 37.07], [-4.35, 4.86, 36.86], [-2.03, 7.89, 36.86], [-2.08, 2.0, 36.35], [-1.21, 6.02, 36.2], [-3.68, 4.48, 35.15], [-2.8, 8.52, 34.97], [-2.85, 2.61, 34.49], [-0.51, 5.69, 34.48], [-0.94, 3.87, 34.31], [-0.17, 7.77, 34.22], [-2.05, 6.32, 33.39], [-1.29, 10.24, 33.24], [-1.66, 8.37, 33.03], [-3.95, 5.42, 33.19], [0.63, 5.64, 32.58], [-3.14, 3.58, 32.51], [-1.0, 7.93, 31.39], [-4.64, 5.95, 31.29], [0.18, 6.36, 30.6], [-2.17, 3.21, 30.94], [1.9, 7.56, 30.4], [-2.43, 4.75, 29.84]], "largest_force_eV_per_A": 0.077}, "notes_on_the_results": {"warnings": ["The joined cell has rearranged, moving an atom of O in InNbO₄ by 1.3 Å, and another search could end elsewhere.", "The crystals have begun to react or mix, and the values include that. These atoms have lost at least half of their shortest bonds to their own crystal, and are bonded to the other: 1 O of InNbO₄ (from In to Ge).", "The comparison with measurements had no search of the whole zone, and took every spin–orbit shift from r²SCAN, so it doesn't test how the edges of GeTe and InNbO₄ are found here."]}, "run_times": ["structure search with the learned potential PET-MAD and D3 (186 atoms): 524 s on 16 vCPUs (AMD EPYC).", "r²SCAN+rVV10 potentials and edges of a bulk crystal in our DFT code, 2 runs (2 to 12 atoms): 7 to 11 s each on 16 vCPUs (AMD EPYC).", "HSE06 band edges of a bulk crystal in our DFT code, 2 runs (2 to 12 atoms): 10 to 11 s each on 16 vCPUs (AMD EPYC).", "r²SCAN+rVV10 relaxation of a slab in our DFT code, 3 runs (66 to 186 atoms): 84 to 1,028 s each on 16 vCPUs (AMD EPYC).", "r²SCAN+rVV10 single point of a slab in our DFT code, 3 runs (66 to 186 atoms): 55 to 742 s each on 16 vCPUs (AMD EPYC, Intel Xeon).", "HSE06 band edges of GeTe, at listed points and over the zone, in our DFT code (2 atoms): 11 s on 16 vCPUs (AMD EPYC).", "HSE06 band edges of GeTe over the zone, without and with spin–orbit coupling, each started from r²SCAN, in our DFT code (2 atoms): 110 s on 16 vCPUs (Intel Xeon).", "HSE06 band edges of InNbO₄, at listed points and over the zone, in our DFT code (12 atoms): 20 s on 16 vCPUs (Intel Xeon)."]}